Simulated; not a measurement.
{"formula": "LiTlP2O7", "space_group": "P2_1", "property": "effective masses", "method": {"name": "r²SCAN without spin–orbit coupling or phonons, as the bare bands' conductivity masses, averaged over each edge's carriers at 300 K", "program": "The DFT code and BoltzTraP2 26.3.1", "known_error": "We have no test on bands as narrow as its holes', whose masses depend strongly on the functional, and whose real carriers often hop as small polarons, while in our tests the electrons' masses of 12 semiconductors were 8% off HSE06's."}, "notes": ["A carrier's mass is the harmonic mean over directions.", "The distance to the next band is the least at one k-point, among the states within 0.1 eV of the edge.", "Values are capped at 50 mₑ. A heavier mass is only rough, and the interpolation's noise can make it far too light.", "Coordinates of k are in the reciprocal axes of the conventional cell.", "The remaining notes are on the crystal's structure and ground state.", "The gap in r²SCAN is typically 20 to 30% too narrow, by our tests."], "values": {"electron_mass_mₑ": 0.78, "electron_masses_by_direction_mₑ": {"along b": 0.66, "at 4° from [10−1]": 0.76, "at 24° from the normal to the bc plane": 0.97}, "electron_density_of_states_mass_mₑ": 0.76, "effective_density_of_conduction_states_at_300_K_per_cm3": 1.7e+19, "conduction_bottom_at": "Γ", "distance_to_the_next_conduction_band_eV": 1.02, "hole_mass_mₑ": 5.4, "hole_masses_by_direction_mₑ": {"at 3° from a": 2.0, "along b": 23, "at 3° from the normal to the ab plane": "over 50"}, "hole_density_of_states_mass_mₑ": 10, "effective_density_of_valence_states_at_300_K_per_cm3": 8.5e+20, "valence_top_at": "zone-boundary point k = (0.5, 0, −0.5)", "distance_to_the_next_valence_band_eV": 0.0}, "structure": {"cell": {"a": 4.908, "b": 8.637, "c": 7.219, "beta": 110}, "sites": [["Li", "2a", 0.1867, 0, 0.1589], ["Tl", "2a", 0.2149, 0.3543, 0.2385], ["P", "2a", 0.1887, 0.0644, 0.5753], ["P", "2a", 0.4103, 0.6737, 0.0384], ["O", "2a", 0.0962, 0.5528, 0.3865], ["O", "2a", 0.1503, 0.1347, 0.3744], ["O", "2a", 0.2283, 0.5268, 0.0057], ["O", "2a", 0.227, 0.8207, 0.0046], ["O", "2a", 0.3321, 0.9063, 0.5943], ["O", "2a", 0.383, 0.1687, 0.0772], ["O", "2a", 0.3974, 0.184, 0.7308]], "relaxed_in": "r²SCAN", "starting_structure": "a guess, made by putting other elements into another crystal's structure, and relaxing or resizing it with learned potentials"}, "ground_state": {"method": "r²SCAN", "program": "dft", "energy_above_hull_meV_per_atom": 0, "magnetic_order": "none"}, "notes_on_the_results": {"notes": ["Holes, whose edge lies at the zone-boundary point k = (0.5, 0, −0.5): 2.03 mₑ at 3° from a, 23.1 along b and 53 at 3° from the normal to the ab plane, with a harmonic mean of 5.41. Their density-of-states mass, with all bands and valleys, is 10.5 mₑ. At the edge's own wavevector, the next band lies 0.05 eV lower. Among the states within 0.1 eV of the edge, that vertical distance falls to zero."]}, "run_times": {"this_property": ["r²SCAN single point with band energies, 5 runs (22 atoms, 40 k-points): from 14 s (bands at 320 k-points) to 38 s (bands at 294 k-points) on 16 vCPUs, summing to 2.1 min.", "r²SCAN single point with band energies (22 atoms, 40 k-points, bands at 1 k-point): 17 s on 4 vCPUs (Intel Xeon).", "BoltzTraP2, band interpolation and Boltzmann transport (22 atoms, 7 bands, 578 irreducible k-points): 6 s on 4 vCPUs (Intel Xeon).", "Together these used 36 vCPU-minutes."]}}